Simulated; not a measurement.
{"film": "amorphous In–Ga oxide (In:Ga = 1:5)", "defect": "an added O₂ molecule", "series": "O₂ molecules in amorphous In–Ga oxide (In:Ga = 1:5), from site to site", "method": "Plane-wave PAW DFT in our DFT code, at the one k-point (¼, ¼, ¼) and at the film's own fixed lattice. r²SCAN found the structures, with the middle of a smooth cutoff at 330 eV in the searches and then at 540 eV. HSE06, DD-PBE0 and HISS are single points at those structures, at 510 eV. DD-PBE0 has 1/ε∞ = 0.298 of exact exchange, by the film's calculated ε∞, and HISS is a double range-separated hybrid. An even number of electrons was relaxed without spin, and then tested for a lower magnetic state in r²SCAN, but not in the hybrids. \"HSE06, relaxed\" is no single point, but has each structure converged again in HSE06. At each charge DFT relaxed starting structures about the site. Where a first round of those gave a form of the wanted sort, with an even number of electrons, a learned potential proposed more. The lowest form of that sort was taken, which needn't be the lowest in the cell. Where hops were searched, it then settled, step by step, into any lower minimum that it reaches with its charge kept, either over less than 0.2 eV or, if that minimum is no hop away, by a way no higher than its lowest hop. The film wasn't annealed about it. The two added O stay bonded: as a molecule at 0, a superoxide at −1 and a peroxide at −2. Unlike other even forms, the molecule was relaxed with spin, as a triplet, and has to keep at least 1.4 of its spin of 2 on its own atoms. Two separate added O may lie lower, and so may the charge −4, as two oxide ions. The first starts lay within about 3.5 Å of the chosen O, and were followed wherever they relaxed to. No dispersion correction was added, which would lower a molecule's energy in the film. Its turning and rattling are treated as harmonic vibrations, which is crude in a wide void. A hop moves the defect by over 1.5 Å, or changes which anions are bonded to each other. It keeps its charge all the way, and in r²SCAN has a barrier back of at least 0.15 eV. Ways on which the charge leaves for a band weren't aimed at, and don't count. A hop may only cross the void that it's in, and leaving that can take several times as much, so the lowest doesn't show how mobile it is. It starts beside its cell's widest void, so the barriers to leaving that are probably higher than those between narrower places. Only the triplet's moves to other voids were aimed at, and at most sites only to those in which the molecule has at least 1.6 of its spin. That shuts out narrow voids, and any where it shares its spin with the film's O. A way counts if it keeps 1.4 at every minimum, though it may have less at a saddle. Splitting, or bonding to the film's O as a singlet, may be easier. A hop's barrier is r²SCAN's highest saddle over the start, with no zero-point energy or correction for images. Where it has several, those within 0.1 eV of that one were tested too, and some lower ones, as where its prefactor is large. Its rate adds the waiting time over any of them that lengthens the wait by a quarter or more in some method. An untested one may still be the slowest. A rate is along that one way, and counts no time in any minimum but the start. A hop's end may fall further. A single hop may be undone, so these aren't the activation energies of diffusion. Climbing-image nudged elastic bands (NEBs) ran towards the likeliest neighbouring minima. A saddle was sought at each hump, and any that converged was relaxed down both sides, until saddles, or NEBs with no hump, joined the two ends, or a few rounds had run. The lowest hops found are given, with each sort of end in turn. Rates are from harmonic transition-state theory with quantum modes and no thermal expansion, times Skodje and Truhlar's tunnelling factor for a parabolic barrier. A prefactor is one saddle's rate divided by exp(−barrier/kT), so it includes the zero-point energy, which the barrier leaves out. Every method's rate has r²SCAN's prefactor, in which any other mode within 15 cm⁻¹ of zero counts as 15. The modes are the whole cell's, at the lower cutoff. Structures and charges are r²SCAN's. A way that was still unjoined after a few rounds of NEBs was dropped, unless those put it under every joined hop, in which case more were run. In, Ga and Zn count as bonded to O, F or N within 2.65, 2.35 and 2.5 Å, and to Cl within 0.35 more. Two anions are bonded within 2.1 Å, or 2.3 with Cl. A metal's count of O leaves out an added O₂. Its bond to O is broken or made if it passes that length by 0.15 Å on both sides.", "film's_making": "The film is modelled by 8 cubic, periodic and stoichiometric cells of 180 atoms, with no surface and no hydrogen of their own. A learned potential cooled each from a melt, at 10 K/ps from 1,900 to 700 K, at no pressure. r²SCAN relaxed the cells to zero pressure, though a cube keeps a shear stress of about 1 GPa, and aged them: it put a vacancy (neutral, and +2) or a proton at each O, or a hydride beside each metal atom, relaxed, undid that and relaxed again, and kept any form that was over 0.04 eV lower with no O–O or metal–metal bond. A wider search can still find lower ones. A sputtered or ALD film isn't made so, and its structure may differ.", "known_errors": "At 14 sites of seven such defects in two compositions, r²SCAN's search was repeated with about twice the starts and paths. Two, of F and Cl in an O's place, found lower starts and hadn't ended. Of the others' 14 lowest barriers, eight stayed within 0.05 eV, and six fell, by 3 to 23%, so a lower hop is often missed. Converged again in cells four times as large, in r²SCAN at the lower cutoff, 13 barriers moved by 0.06 eV (root mean square; 4% of their mean), and one of them by about 20%. Another, which moves 26 atoms, didn't converge there. At the same structures, 94 r²SCAN barriers, none of them O₂'s, differed in VASP by 0.05 eV (root mean square; 4% of their mean), and the oxide ion's by 9%. Against the RPA at the same structures, 131 barriers of F, Cl, N₂ and the oxide ion differed by 8% in r²SCAN, 4% in HSE06, 5% in DD-PBE0 and 14% in HISS (root mean squares, over their mean of 1.3 eV). These defects' prefactors weren't tested, and nor was the harmonic approximation.", "lab_check": "We know of no measured barrier or rate that is surely this defect's, so these values are unchecked.", "cell": {"atoms": "In12 Ga60 O108", "side_Å": 12.96, "film's_density_g/cm³": 5.5}, "site": "cell 5, site 79, an O that was chosen beside its cell's widest void", "charges": [{"charge": "0", "start": {"it_is": "a triplet O₂ molecule", "bonds": ["O–O at 1.213 Å"], "its_anions": [{"atom": "O", "its_metals_(and_how_many_O_each_has)": "In at 2.55 Å (5 O)", "Bader_charge_e": -0.11, "spin": 0.84}, {"atom": "O", "its_metals_(and_how_many_O_each_has)": "none", "Bader_charge_e": -0.05, "spin": 0.92}]}, "other_charges'_lowest_forms,_with_electrons_at_the_conduction_edge": {"−1": {"away_Å": 0.6, "over_this_start,_with_that_move_but_no_barrier_eV": {"r²SCAN": -0.97, "HSE06": -1.17, "DD-PBE0": -1.64, "HISS": -1.59, "HSE06, relaxed": -1.2}}, "−2": {"away_Å": 0.9, "over_this_start,_with_that_move_but_no_barrier_eV": {"r²SCAN": -1.45, "HSE06": -1.91, "DD-PBE0": -2.89, "HISS": -2.82, "HSE06, relaxed": -1.99}}}, "search": "12 relaxations at neighbouring places, 16 NEBs and 15 saddles, some of which may be the same", "hops": "None with a converged saddle, and its charge and spin kept all the way, was found within about 3.5 eV, which doesn't show that there is none.", "notes": ["r²SCAN's search found a way at about 2.01 eV on which its charge or spin doesn't stay in place, and which isn't counted.", "In r²SCAN, HSE06, DD-PBE0, HISS and relaxed HSE06, another charge's lowest form lies under this one, so it may sooner change its charge in a film that has free electrons. Doing so in place may take more."]}], "note_on_the_runs": "A run of rough relaxations has up to four, with the time of all and the steps of the longest.", "run_times": ["rough r²SCAN relaxations of a search, in our DFT code, 3 runs (182 atoms): 1,358 to 3,108 s each on 8 vCPUs (Intel Xeon).", "rough r²SCAN bands, with their saddles and descents, in our DFT code, 16 runs (182 atoms): 405 to 14,717 s each on 8 vCPUs (AMD EPYC, Intel Xeon)."]}